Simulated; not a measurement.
{"title": "Ordered monolayers of R–PO(OH)₂ (R = octadecyl) on bare Mo(110)", "method": "Plane-wave PAW DFT in VASP 6.6.1, at 0 K with no vibrations. rev-vdW-DF2 relaxed the structures, and r²SCAN+rVV10, optB88-vdW and BEEF-vdW are single points on those. The three vdW-DFs use VASP's recommended PAW datasets at 500 eV, and r²SCAN+rVV10 harder ones at 600 eV. The single points have real-space projectors, a dipole correction and on a metal a finer mesh of k-points than the relaxations. Smearing is Gaussian, of 0.15 eV on a metal and otherwise 0.03, and energies are extrapolated to none. At each density, rigid molecules with extended chains were packed from random starts, the learned potential PET-MAD-S with D3 relaxed and varied the best of those, and DFT relaxed the lowest few. The free molecule is the lowest of up to four conformers, with its chain extended.", "known_errors": "This kind of calculation missed our marks against measured monolayers, each of which was compared at its measured density, or else at the one with the lowest energy per molecule. For 33 layers the change of work function was off by 0.5 to 0.6 eV (69 to 87%, by the functional), mostly too negative, which is about as poor as guessing one value. Only 8 of those were measured from a clean face, and there rev-vdW-DF2 was off by 0.4 eV (56%). The tilts of 22 were off by 23° (109%), mostly too large. The thicknesses of 13 were off by 18%, and the densities of 18 by 19%, both mostly too small. The energies are unchecked. A second, harder search of 55 random layers found a packing over 0.1 eV lower for 3 of them, by up to 0.3 eV (16%). It moved their changes of work function, which depend strongly on the packing, by about 0.14 eV (12%) on average, and by up to 1.6 eV. Finer k-points moved 16 layers' energies by at most 0.02 eV (0.3% on average). The layer is a perfect crystal with at most three molecules in its cell, on a flat face. So small a cell can space the heads unevenly, which overstates a layer's crowding. A real layer has disordered chains, domains and pinholes, and may rebuild the face, as thiolates do on Cu, Ag and Au by binding adatoms. The search started from the stated form of the head, with acidic protons free to move, so another form may be lower. No barrier to forming the layer, or to its falling apart, was calculated. The energies leave out the entropy that a gas loses on binding, and any solvent, so they don't by themselves say which density forms. ", "face": {"name": "bare Mo(110)", "made": "The slab was cut from the bulk crystal, with 4 atomic layers. The lowest 2 are held at the bulk's places. It keeps the lattice constants of r²SCAN+rVV10, and was relaxed again in each layer's own cell."}, "molecule": {"formula": "C₁₈H₃₉O₃P", "smiles": "OP(=O)(O)CCCCCCCCCCCCCCCCCC", "R": "octadecyl"}, "equation": "R–PO(OH)₂ → RPO₃* + H₂", "notation": "* marks what is on the face, and a negative energy is downhill from the clean face and the gas. A tilt is from the face's normal, and the thickness runs from the clean face's highest atom to each molecule's highest, both other than H, and is averaged over the cell's molecules. The change of work function is that of the vacuum level over the face, against that under the slab.", "layers": [{"molecules_per_nm²": 4.77, "area_per_molecule_Å²": 21.0, "molecules_in_the_cell": 1, "k_points": "9×10", "energy_of_the_equation_per_molecule_eV": {"rev-vdW-DF2": -4.63, "r²SCAN+rVV10": -4.84, "optB88-vdW": -5.39, "BEEF-vdW": -3.89}, "energy_per_area_in_rev-vdW-DF2_eV_per_nm²": -22.1, "change_of_work_function_eV": {"rev-vdW-DF2": -1.32, "r²SCAN+rVV10": -1.29, "optB88-vdW": -1.26, "BEEF-vdW": -1.11}, "work_function_of_the_clean_slab_eV": {"rev-vdW-DF2": 4.82, "r²SCAN+rVV10": 4.76, "optB88-vdW": 4.85, "BEEF-vdW": 4.79}, "tilt_of_each_tail_degrees": [34], "thickness_Å": 22.1, "gauche_bonds_within_the_cell's_tails": 0, "each_molecule's_bonds_to_the_face_Å": ["O–Mo 2.03, O–Mo 2.04, O–Mo 2.06"], "packings_relaxed_with_the_potential": 78, "DFT's_other_packings_above_it_eV_per_molecule": [0.31, 0.38]}, {"molecules_per_nm²": 4.09, "area_per_molecule_Å²": 24.5, "molecules_in_the_cell": 2, "k_points": "5×8", "energy_of_the_equation_per_molecule_eV": {"rev-vdW-DF2": -4.69, "r²SCAN+rVV10": -4.89, "optB88-vdW": -5.44, "BEEF-vdW": -4.02}, "energy_per_area_in_rev-vdW-DF2_eV_per_nm²": -19.2, "change_of_work_function_eV": {"rev-vdW-DF2": -1.54, "r²SCAN+rVV10": -1.54, "optB88-vdW": -1.48, "BEEF-vdW": -1.32}, "work_function_of_the_clean_slab_eV": {"rev-vdW-DF2": 4.83, "r²SCAN+rVV10": 4.77, "optB88-vdW": 4.85, "BEEF-vdW": 4.8}, "tilt_of_each_tail_degrees": [44, 44], "thickness_Å": 19.6, "gauche_bonds_within_the_cell's_tails": 0, "each_molecule's_bonds_to_the_face_Å": ["O–Mo 2.07, O–Mo 2.07, O–Mo 2.10", "O–Mo 2.17, O–Mo 2.20, O–Mo 2.20, O–Mo 2.29, O–Mo 2.32"], "packings_relaxed_with_the_potential": 78, "DFT's_other_packings_above_it_eV_per_molecule": [0.27]}, {"molecules_per_nm²": 3.58, "area_per_molecule_Å²": 28.0, "molecules_in_the_cell": 1, "k_points": "8×8", "energy_of_the_equation_per_molecule_eV": {"rev-vdW-DF2": -4.78, "r²SCAN+rVV10": -4.99, "optB88-vdW": -5.51, "BEEF-vdW": -4.17}, "energy_per_area_in_rev-vdW-DF2_eV_per_nm²": -17.1, "change_of_work_function_eV": {"rev-vdW-DF2": -1.87, "r²SCAN+rVV10": -1.91, "optB88-vdW": -1.81, "BEEF-vdW": -1.66}, "work_function_of_the_clean_slab_eV": {"rev-vdW-DF2": 4.82, "r²SCAN+rVV10": 4.76, "optB88-vdW": 4.85, "BEEF-vdW": 4.79}, "tilt_of_each_tail_degrees": [51], "thickness_Å": 17.6, "gauche_bonds_within_the_cell's_tails": 0, "each_molecule's_bonds_to_the_face_Å": ["O–Mo 2.17, O–Mo 2.22, O–Mo 2.26, O–Mo 2.28, O–Mo 2.32"], "packings_relaxed_with_the_potential": 78, "DFT's_other_packings_above_it_eV_per_molecule": [0.06, 0.12]}], "between_the_densities": {"molecules_per_nm²_with_the_lowest_energy_per_molecule": {"rev-vdW-DF2": 3.58, "r²SCAN+rVV10": 3.58, "optB88-vdW": 3.58, "BEEF-vdW": 3.58}, "one_density_is_within_0.05_eV_of_the_lowest_in_every_method": true, "energy_of_each_added_molecule_eV": {"from 3.58 to 4.09 per nm²": {"rev-vdW-DF2": -4.1, "r²SCAN+rVV10": -4.2, "optB88-vdW": -5.0, "BEEF-vdW": -3.0}, "from 4.09 to 4.77 per nm²": {"rev-vdW-DF2": -4.3, "r²SCAN+rVV10": -4.5, "optB88-vdW": -5.1, "BEEF-vdW": -3.1}}, "note": "An added molecule's energy is a small difference between two layers, which magnifies their errors several times."}, "structure_of_one_layer": {"molecules_per_nm²": 4.77, "cell_Å": [[0.908, 5.134, 0.0], [-3.63, 2.567, 0.0], [0.0, 0.0, 54.0]], "atoms_Å": ["Mo -2.72 3.85 1.00 held", "Mo -1.82 5.13 3.22 held", "Mo -1.82 1.28 5.42", "Mo -0.89 2.56 7.65", "Mo 0.00 3.85 1.00 held", "Mo 0.00 0.00 3.22 held", "Mo -2.72 3.85 5.42", "Mo -1.83 5.15 7.62", "Mo -1.82 1.28 1.00 held", "Mo -0.91 2.57 3.22 held", "Mo -0.00 3.85 5.45", "Mo 0.01 -0.01 7.65", "O 0.75 4.94 9.68", "P -0.55 4.24 10.17", "O -0.77 2.78 9.67", "O -1.75 5.08 9.68", "C -0.49 4.16 11.97", "C -1.65 3.37 12.59", "C -1.45 3.14 14.08", "C -2.55 2.31 14.74", "C -2.29 2.02 16.22", "C -3.39 1.18 16.88", "C -3.11 0.87 18.35", "C -4.20 0.03 19.01", "C -3.92 -0.29 20.48", "C -5.01 -1.13 21.14", "C -4.72 -1.45 22.61", "C -5.81 -2.30 23.27", "C -5.53 -2.61 24.74", "C -6.61 -3.46 25.40", "C -6.32 -3.77 26.87", "C -7.40 -4.61 27.55", "C -7.10 -4.93 29.01", "C -8.19 -5.77 29.68", "H -0.44 5.19 12.35", "H 0.47 3.68 12.21", "H -2.61 3.90 12.40", "H -1.75 2.40 12.06", "H -0.47 2.63 14.24", "H -1.36 4.11 14.60", "H -2.66 1.35 14.20", "H -3.52 2.83 14.62", "H -1.32 1.50 16.32", "H -2.18 2.98 16.77", "H -3.51 0.24 16.32", "H -4.36 1.71 16.79", "H -2.99 1.82 18.91", "H -2.14 0.35 18.43", "H -5.17 0.56 18.93", "H -4.33 -0.92 18.44", "H -3.79 0.66 21.04", "H -2.95 -0.82 20.56", "H -5.14 -2.08 20.57", "H -5.98 -0.61 21.06", "H -4.60 -0.51 23.17", "H -3.75 -1.98 22.69", "H -5.94 -3.24 22.71", "H -6.79 -1.77 23.19", "H -5.40 -1.67 25.30", "H -4.55 -3.14 24.81", "H -6.74 -4.40 24.84", "H -7.58 -2.93 25.33", "H -5.34 -4.30 26.94", "H -6.18 -2.83 27.43", "H -7.53 -5.56 26.99", "H -8.37 -4.09 27.47", "H -6.13 -5.45 29.08", "H -6.97 -3.98 29.57", "H -7.94 -6.01 30.72", "H -9.16 -5.24 29.67", "H -8.33 -6.72 29.14"]}, "run_times": ["rev-vdW-DF2 relaxation of a molecule in VASP, with the learned potential PET-MAD-S choosing the steps, 3 runs (61 atoms): 573 to 789 s each on 32 vCPUs (AMD EPYC).", "single points of a molecule in VASP, in rev-vdW-DF2, optB88-vdW, BEEF-vdW (61 atoms): 480 s on 32 vCPUs (AMD EPYC).", "single points of a molecule in VASP, in r²SCAN+rVV10 (61 atoms): 666 s on 32 vCPUs (Intel Xeon).", "rev-vdW-DF2 relaxation of a molecule in VASP, with the learned potential PET-MAD-S choosing the steps (2 atoms): 160 s on 8 vCPUs (AMD EPYC).", "single points of a molecule in VASP, in rev-vdW-DF2, optB88-vdW, BEEF-vdW (2 atoms): 206 s on 8 vCPUs (AMD EPYC).", "single points of a molecule in VASP, in r²SCAN+rVV10 (2 atoms): 183 s on 8 vCPUs (AMD EPYC).", "search over packings with the learned potential PET-MAD-S and D3, 2 runs (71 to 75 atoms): 374 to 383 s each on 16 vCPUs (AMD EPYC).", "rev-vdW-DF2 relaxation in VASP, with the learned potential PET-MAD-S choosing the steps, 11 runs (71 to 146 atoms): 2,723 to 33,032 s each on 32 vCPUs (AMD EPYC, Intel Xeon).", "rev-vdW-DF2 relaxation in VASP, with the learned potential PET-MAD-S choosing the steps, 8 runs (12 to 28 atoms): 935 to 4,358 s each on 16 vCPUs (AMD EPYC, Intel Xeon).", "single points in VASP, in rev-vdW-DF2, optB88-vdW, BEEF-vdW, 4 runs (71 to 146 atoms): 2,129 to 7,221 s each on 32 vCPUs (AMD EPYC).", "single points in VASP, in r²SCAN+rVV10, 6 runs (12 to 146 atoms): 2,412 to 11,283 s each on 32 vCPUs (AMD EPYC, Intel Xeon).", "single points in VASP, in rev-vdW-DF2, with spin, 3 runs (71 to 146 atoms): 900 to 3,247 s each on 32 vCPUs (AMD EPYC).", "single points in VASP, in rev-vdW-DF2, optB88-vdW, BEEF-vdW, 4 runs (12 to 28 atoms): 2,062 to 8,421 s each on 16 vCPUs (AMD EPYC).", "search over packings with the learned potential PET-MAD-S and D3 (146 atoms): 917 s on 32 vCPUs (AMD EPYC)."]}